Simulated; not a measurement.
{"formula": "Na2MgO2", "space_group": "P2_1/c", "property": "effective masses", "method": {"name": "r²SCAN without spin–orbit coupling or phonons, as the bare bands' conductivity masses, averaged over each edge's carriers at 300 K", "program": "The DFT code and BoltzTraP2 26.3.1", "known_error": "We have no test on bands as narrow as its holes', whose masses depend strongly on the functional, and whose real carriers often hop as small polarons, while in our tests the electrons' masses of 12 semiconductors were 8% off HSE06's."}, "notes": ["A carrier's mass is the harmonic mean over directions.", "The distance to the next band is the least at one k-point, among the states within 0.1 eV of the edge.", "The remaining notes are on the crystal's structure and ground state.", "The gap in r²SCAN is typically 20 to 30% too narrow, by our tests."], "caution": "The crystal's structure or ground state is in some doubt; see the notes after the results.", "structure": {"cell": {"a": 7.777, "b": 5.958, "c": 5.681, "beta": 94.59}, "sites": [["Na", "4e", 0.0229, 0.2419, 0.0066], ["Na", "4e", 0.3149, 0.6422, 0.9191], ["Mg", "4e", 0.375, 0.1058, 0.8545], ["O", "4e", 0.1537, 0.5282, 0.2522], ["O", "4e", 0.4426, 0.1226, 0.1978]], "relaxed_in": "r²SCAN", "starting_structure": "a guess, made by putting other elements into another crystal's structure, and relaxing or resizing it with learned potentials"}, "values": {"electron_mass_mₑ": 0.4, "electron_masses_by_direction_mₑ": {"normal to the bc plane": 0.39, "along c": 0.4, "along b": 0.4}, "electron_density_of_states_mass_mₑ": 0.39, "effective_density_of_conduction_states_at_300_K_per_cm3": 6.1e+18, "conduction_bottom_at": "Γ", "distance_to_the_next_conduction_band_eV": 2.29, "hole_mass_mₑ": 5.5, "hole_masses_by_direction_mₑ": {"at 2° from [101]": 2.5, "at 20° from [10−1]": 13, "along b": 18}, "hole_density_of_states_mass_mₑ": 14, "effective_density_of_valence_states_at_300_K_per_cm3": 1.3e+21, "valence_top_at": "Γ", "distance_to_the_next_valence_band_eV": 0.0}, "ground_state": {"method": "r²SCAN", "program": "dft", "energy_above_hull_meV_per_atom": 29, "magnetic_order": "none"}, "notes_on_the_results": {"notes": ["The remaining notes are on the crystal's structure and ground state.", "Learned potentials relaxed some other structures of this formula and put them higher, and DFT didn't calculate them, so one may still be lower."]}, "run_times": {"this_property": ["r²SCAN single point with band energies, 6 runs (20 atoms, 36 k-points): from 9 s (bands at 46 k-points) to 26 s (bands at 320 k-points) on 16 vCPUs, summing to 76 s.", "BoltzTraP2, band interpolation and Boltzmann transport (20 atoms, 9 bands, 630 irreducible k-points): 23 s on 4 vCPUs (Intel Xeon).", "Together these used 22 vCPU-minutes."]}}